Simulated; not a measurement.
{"material": "P4₂/mnm SnO₂(100) on Fm-3m ScN(100)", "family": "junctions of semiconductors and insulators", "design": {"substrate": "ScN", "film": "SnO2", "fit": 1}, "method": "One abrupt interface between two stoichiometric slabs in vacuum, at 0 K, with the film strained to the substrate. Indices are on the axes of each space group's standard setting. Each crystal was relaxed beforehand in r²SCAN+rVV10 in VASP. The learned potential PET-MAD ranked its faces and endings, and with D3 chose the arrangement, and but for magnetic metals and some other magnets set the film's thinning and inner displacements and each slab's far face, which DFT holds as they are. r²SCAN+rVV10 in our DFT code (PAW, 480 eV, dipole correction) relaxed up to 6 Å on each side of the interface, and the same atoms of each slab alone, for up to three pairs of endings. The values are those of the pair with the highest work of separation less the cost of its two cuts, which is the potential's less what the bare slabs gain in DFT. Band edges are those of the unstrained bulk crystals in HSE06, plus any spin–orbit shift from r²SCAN in VASP, lined up by the atoms' potentials in each slab's middle, and followed to the interface along any field there.", "check_against_measurements": {"summary": "The valence offsets were compared with published measurements on 103 pairs, whatever face was measured, and the conduction offsets on 40, many of them derived from measured gaps. They were 0.91 and 0.93 eV off (root mean square). Half of the valence offsets were within 0.38 eV, but 19 missed by over 1 eV, and the worst by 3.9 eV. Sorted afterwards, those with a face that is said to be made neutral by a partly filled plane, or with a warning of a field, did no better than predicting no change, and those with a gap of over 6 eV were about 1.2 eV off. The work and the dipole are unchecked. About a fifth of the library was added after this comparison: most of its magnets, ordered alloys and semimetals, every crystal of over 24 atoms, and those with Pr, Nd or a noble gas.", "properties": {"valence offset": {"bar": "missed, with a mean error in a change of 0.92 eV, against a bar of 0.35 and 1.76 for predicting no change", "least_change_taken_as_resolved": "0.95 eV"}, "conduction offset": {"bar": "missed, with a mean error in a change of 0.70 eV, against a bar of 0.35 and 1.42 for predicting no change", "least_change_taken_as_resolved": "0.95 eV"}}}, "known_limit": "Our DFT code often warns that a k-mesh, which is shifted off Γ, lacks the crystal's symmetry. For 107 bulk crystals with that warning, the HSE06 gaps were within 0.1 eV of VASP's. Its effect on the slabs is untested.", "warnings": ["Nothing tests how far the two crystals would react in time, or whether this interface could be grown. Other faces, endings or oxygen contents can give very different values."], "caution": "Some of these results are doubtful; see the notes after them.", "substrate": {"formula": "ScN", "space_group": "Fm-3m", "lattice_lengths_A": [4.503, 4.503, 4.503], "face": "(100)", "cells_in_the_ending": 1, "outer_planes_before_relaxing": "ScN, ScN at 2.3 Å", "on_the_relaxed_bare_face": "each element's outermost atom lies at a depth of 0.0 Å for N and 0.0 Å for Sc", "hse06_gap_eV": 0.92, "r2scan_rvv10_gap_without_spin_orbit_coupling_eV": 0.32, "spin_orbit_coupling_included": false, "bare_ionisation_energy_eV": 4.22, "bare_electron_affinity_eV": 3.3}, "film": {"formula": "SnO2", "space_group": "P4_2/mnm", "lattice_lengths_A": [4.752, 4.752, 3.205], "face": "(100)", "cells_in_the_ending": 1, "outer_planes_before_relaxing": "O, Sn at 0.9 Å, O at 1.8 Å, O at 2.4 Å", "on_the_relaxed_bare_face": "each element's outermost atom lies at a depth of 0.0 Å for O and 1.0 Å for Sn", "note": "The lattice lengths are the unstrained crystal's, and the bare levels the strained film's.", "hse06_gap_eV": 2.85, "r2scan_rvv10_gap_without_spin_orbit_coupling_eV": 1.75, "spin_orbit_coupling_included": true, "bare_ionisation_energy_eV": 9.32, "bare_electron_affinity_eV": 6.47}, "fit": "2 cells of SnO₂(100) on 3 of ScN(100), with [001] along [011], in 30.4 Å² and 108 atoms; the film is strained by +0.5% and −0.6% in the plane and −0.1% along its normal", "values": {"valence_offset_eV": -2.6, "conduction_offset_eV": -0.67, "work_of_separation_J_per_m2": 1.51, "shortest_distance_across_A": 2.05, "interface_dipole_eV": 2.5, "alignment": "staggered (type II), with the lower conduction edge in SnO₂ and the higher valence edge in ScN"}, "standard_errors": {"valence_offset_eV": 0.2, "conduction_offset_eV": 0.2, "interface_dipole_eV": 0.2}, "definitions": {"valence_offset_eV": "The film's valence edge less the substrate's.", "conduction_offset_eV": "The film's conduction edge less the substrate's.", "work_of_separation_J_per_m2": "The energy to part the interface into two relaxed slabs, with the film still strained.", "shortest_distance_across_A": "The shortest distance between an atom of the substrate and one of the film.", "interface_dipole_eV": "How far joining raises the film's levels against the substrate's, from where a common vacuum level puts them.", "standard_errors": "Rough allowances for tied endings, a field in a slab, charge in r²SCAN's bands or a semimetal's gap on the k-mesh. They aren't statistical, and leave out the method's own error."}, "search": ["the learned potential PET-MAD, with D3's dispersion, relaxed 32 placings, and has a work of separation of 1.72 J/m² for this one", "ScN ends, before relaxing and in one cell of its face, in ScN, ScN at 2.3 Å", "SnO₂ ends, before relaxing and in one cell of its face, in O, Sn at 0.9 Å, O at 1.8 Å, O at 2.4 Å"], "other_endings": [], "bonding": "shortest distance across 2.05 Å (O–Sc, the film's atom first); contacts within 1.17 times their covalent radii and 0.7 Å of both atoms' shortest: O–Sc 6.6 per nm² at 2.05–2.10 Å, Sn–N 3.3 per nm² at 2.30 Å", "structure": {"cell_A": [[3.184, 0.0, 0.0], [0.0, 9.553, 0.0], [0.0, 0.0, 53.76]], "symbols": "Sc N Sc N Sc N Sc N Sc N Sc N Sc N Sc N Sc N Sc N Sc N Sc N Sc N Sc N Sc N Sc N Sc N Sc N Sc N Sc N Sc N Sc N Sc N Sc N Sc N Sc N Sc N Sc N Sc N Sc N O Sn O O Sn O O Sn O O Sn O O Sn O O Sn O O Sn O O Sn O O Sn O O Sn O O Sn O O Sn O O Sn O O Sn O O Sn O O Sn O", "substrate_atoms": 60, "positions_from_the_learned_potential_A": [[1.59, 1.59, 6.62], [0.0, 9.55, 6.59], [0.0, 0.0, 8.8], [1.59, 1.59, 8.78], [1.59, 1.59, 11.01], [0.0, 0.0, 11.01], [0.0, 0.0, 13.27], [1.59, 1.59, 13.27], [1.59, 1.59, 15.52], [0.0, 0.0, 15.52], [0.0, -0.0, 17.77], [1.59, 1.59, 17.77], [1.59, 1.59, 20.02], [0.0, -0.0, 20.02], [3.18, 9.55, 22.23], [1.59, 1.61, 22.21], [1.59, 1.59, 24.43], [3.18, 9.54, 24.4], [3.18, 0.03, 26.61], [1.59, 1.61, 26.5], [1.59, 4.78, 6.62], [0.0, 3.18, 6.59], [0.0, 3.18, 8.8], [1.59, 4.78, 8.78], [1.59, 4.78, 11.01], [-0.0, 3.18, 11.01], [0.0, 3.18, 13.27], [1.59, 4.78, 13.27], [1.59, 4.78, 15.52], [0.0, 3.18, 15.52], [0.0, 3.18, 17.77], [1.59, 4.78, 17.77], [1.59, 4.78, 20.02], [0.0, 3.18, 20.02], [0.0, 3.2, 22.25], [1.59, 4.78, 22.26], [1.59, 4.78, 24.53], [3.18, 3.22, 24.49], [3.18, 3.08, 26.68], [1.59, 4.69, 26.93], [1.59, 7.96, 6.62], [0.0, 6.37, 6.59], [0.0, 6.37, 8.8], [1.59, 7.96, 8.78], [1.59, 7.96, 11.01], [-0.0, 6.37, 11.01], [0.0, 6.37, 13.27], [1.59, 7.96, 13.27], [1.59, 7.96, 15.52], [0.0, 6.37, 15.52], [0.0, 6.37, 17.77], [1.59, 7.96, 17.77], [1.59, 7.96, 20.02], [0.0, 6.37, 20.02], [0.0, 6.36, 22.26], [1.59, 7.95, 22.22], [1.59, 7.95, 24.47], [3.18, 6.34, 24.5], [3.18, 6.46, 26.8], [1.59, 8.0, 26.63], [1.59, 3.04, 47.17], [3.18, 2.45, 46.12], [1.59, 1.36, 45.24], [3.18, 3.83, 44.62], [1.59, 4.78, 43.72], [3.18, 0.92, 42.78], [1.59, 3.3, 42.28], [3.18, 2.4, 41.35], [1.59, 1.52, 40.37], [3.18, 3.91, 39.95], [1.59, 4.79, 38.97], [3.18, 0.89, 38.0], [1.59, 3.28, 37.57], [3.18, 2.4, 36.6], [1.59, 1.52, 35.63], [3.18, 3.91, 35.2], [1.59, 4.79, 34.23], [3.18, 0.96, 33.23], [1.59, 3.43, 32.64], [3.18, 2.48, 31.78], [1.59, 1.52, 30.89], [3.18, 3.76, 29.96], [1.59, 5.0, 29.28], [3.18, 0.58, 28.61], [1.59, 7.82, 47.17], [3.18, 7.23, 46.12], [1.59, 6.14, 45.24], [3.18, 8.6, 44.62], [1.59, 0.0, 43.72], [3.18, 5.7, 42.78], [1.59, 8.08, 42.28], [3.18, 7.18, 41.35], [1.59, 6.3, 40.37], [3.18, 8.69, 39.95], [1.59, 0.01, 38.97], [3.18, 5.66, 38.0], [1.59, 8.05, 37.57], [3.18, 7.18, 36.6], [1.59, 6.3, 35.63], [3.18, 8.69, 35.2], [1.59, 0.01, 34.23], [0.0, 5.66, 33.33], [1.59, 8.07, 32.79], [3.18, 7.07, 31.92], [1.59, 6.11, 31.04], [3.18, 8.51, 30.49], [1.59, 9.49, 29.67], [0.0, 6.2, 28.81]], "relaxed_positions_A": [[1.59, 1.59, 6.62], [0.0, 9.55, 6.59], [0.0, 0.0, 8.8], [1.59, 1.59, 8.78], [1.59, 1.59, 11.01], [0.0, 0.0, 11.01], [0.0, 0.0, 13.27], [1.59, 1.59, 13.27], [1.59, 1.59, 15.52], [0.0, 0.0, 15.52], [0.0, 0.0, 17.77], [1.59, 1.59, 17.77], [1.59, 1.59, 20.02], [0.0, 0.0, 20.02], [3.18, 9.55, 22.25], [1.59, 1.61, 22.23], [1.59, 1.6, 24.45], [3.18, 9.54, 24.44], [3.18, 0.04, 26.63], [1.59, 1.61, 26.54], [1.59, 4.78, 6.62], [0.0, 3.18, 6.59], [0.0, 3.18, 8.8], [1.59, 4.78, 8.78], [1.59, 4.78, 11.01], [0.0, 3.18, 11.01], [0.0, 3.18, 13.27], [1.59, 4.78, 13.27], [1.59, 4.78, 15.52], [0.0, 3.18, 15.52], [0.0, 3.18, 17.77], [1.59, 4.78, 17.77], [1.59, 4.78, 20.02], [0.0, 3.18, 20.02], [-0.0, 3.19, 22.26], [1.59, 4.78, 22.29], [1.59, 4.78, 24.54], [3.18, 3.22, 24.53], [3.18, 3.07, 26.74], [1.59, 4.68, 27.0], [1.59, 7.96, 6.62], [0.0, 6.37, 6.59], [0.0, 6.37, 8.8], [1.59, 7.96, 8.78], [1.59, 7.96, 11.01], [0.0, 6.37, 11.01], [0.0, 6.37, 13.27], [1.59, 7.96, 13.27], [1.59, 7.96, 15.52], [0.0, 6.37, 15.52], [0.0, 6.37, 17.77], [1.59, 7.96, 17.77], [1.59, 7.96, 20.02], [0.0, 6.37, 20.02], [-0.0, 6.36, 22.27], [1.59, 7.94, 22.26], [1.59, 7.95, 24.5], [3.18, 6.35, 24.56], [3.18, 6.47, 26.85], [1.59, 8.01, 26.72], [1.59, 3.03, 47.13], [3.18, 2.44, 46.09], [1.59, 1.35, 45.21], [3.18, 3.82, 44.59], [1.59, 4.77, 43.68], [3.18, 0.91, 42.75], [1.59, 3.29, 42.25], [3.18, 2.39, 41.31], [1.59, 1.51, 40.34], [3.18, 3.9, 39.91], [1.59, 4.78, 38.94], [3.18, 0.88, 37.97], [1.59, 3.26, 37.54], [3.18, 2.39, 36.57], [1.59, 1.51, 35.6], [3.18, 3.9, 35.17], [1.59, 4.78, 34.2], [3.18, 0.96, 33.23], [1.59, 3.4, 32.65], [3.18, 2.46, 31.75], [1.59, 1.47, 30.91], [3.18, 3.73, 30.0], [1.59, 4.97, 29.29], [3.18, 0.69, 28.63], [1.59, 7.8, 47.13], [3.18, 7.22, 46.09], [1.59, 6.13, 45.21], [3.18, 8.59, 44.59], [1.59, -0.01, 43.68], [3.18, 5.69, 42.75], [1.59, 8.07, 42.25], [3.18, 7.16, 41.31], [1.59, 6.29, 40.34], [3.18, 8.68, 39.91], [1.59, -0.0, 38.94], [3.18, 5.65, 37.97], [1.59, 8.04, 37.54], [3.18, 7.16, 36.57], [1.59, 6.29, 35.6], [3.18, 8.68, 35.17], [1.59, -0.0, 34.2], [-0.0, 5.68, 33.34], [1.59, 8.06, 32.78], [3.18, 7.07, 31.88], [1.59, 6.07, 31.07], [3.18, 8.52, 30.46], [1.59, 9.49, 29.61], [-0.0, 6.19, 28.88]], "largest_force_eV_per_A": 0.033}, "notes_on_the_results": {"warnings": ["In r²SCAN's narrower gaps the two crystals' bands overlap, so charge that passes between them may make the offsets too small."]}, "run_times": ["structure search with the learned potential PET-MAD and D3 (108 atoms): 231 s on 16 vCPUs (AMD EPYC).", "r²SCAN+rVV10 potentials and edges of a bulk crystal in our DFT code, 2 runs (2 to 6 atoms): 3 to 6 s each on 16 vCPUs (AMD EPYC, Intel Xeon).", "HSE06 band edges of a bulk crystal in our DFT code, 2 runs (2 to 6 atoms): 4 to 5 s each on 16 vCPUs (AMD EPYC).", "r²SCAN+rVV10 relaxation of a slab in our DFT code, 3 runs (48 to 108 atoms): 68 to 484 s each on 16 vCPUs (AMD EPYC, Intel Xeon).", "r²SCAN+rVV10 single point of a slab in our DFT code, 3 runs (48 to 108 atoms): 21 to 157 s each on 16 vCPUs (AMD EPYC, Intel Xeon)."]}